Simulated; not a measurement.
{"formula": "Mn4AlGe", "space_group": "Pmc2_1", "property": "magnetic ground state among collinear orders", "method": {"name": "r²SCAN", "program": "dft", "known_error": "On metals of V to Ni other than oxides and halides in our tests, it told rightly whether a magnet has a net moment or is an antiferromagnet in 82 of 96, made strong magnets' net moments 14% too large on average, and gave moments to 13 of 22 that have no magnetic order. Its competing phases and elements may have used one too. Put on one zero, their energies agreed within 0.13 meV per atom in nine of ten, but about one magnetic run in fifty ended in another state."}, "notes": ["The moments are spins alone, and a site's is that within a sphere whose radius is about 0.4 of its atom's shortest bond.", "A label such as Mn1 counts that element's sites, in the structure's order.", "r²SCAN can give a metal moments that are too large, or that the real one lacks, and can choose the wrong order.", "r²SCAN's large moments on Mn made several metals' volumes over 5% too large in our tests."], "caution": "Some of these results are doubtful; see the notes after them.", "values": {"magnetic_order": "antiferromagnetic", "kind_of_order_is_decided_in_this_method": true, "net_moment_μB_per_formula_unit": 0.0, "site_moments_μB": {"Mn1": [3.63, -3.63], "Mn2": [3.37, -3.37], "Mn3": [3.43, -3.43], "Mn4": [3.39, -3.39], "Al": [0.06, -0.06]}, "list_of_orders": [{"order": "spins opposed in all of the Mn1–Mn2 pairs at 2.68 Å, all of the Mn3–Mn4 pairs at 2.72 Å, none of the Mn1–Mn1 pairs at 2.74 Å, none of the Mn2–Mn4 pairs at 2.75 Å and none at 2.79 Å", "energy_meV_per_magnetic_atom": -61}, {"order": "the ground state's order (spins opposed in all of the Mn1–Mn2 pairs at 2.68 Å, none of the Mn3–Mn4 pairs at 2.72 Å, all of the Mn1–Mn1 pairs at 2.74 Å, all of the Mn2–Mn4 pairs at 2.75 Å and none at 2.79 Å)", "energy_meV_per_magnetic_atom": -43}, {"order": "spins opposed in none of the Mn1–Mn2 pairs at 2.68 Å, none of the Mn3–Mn4 pairs at 2.72 Å, all of the Mn1–Mn1 pairs at 2.74 Å, all of the Mn2–Mn4 pairs at 2.75 Å and none at 2.79 Å", "energy_meV_per_magnetic_atom": -29}, {"order": "parallel spins", "energy_meV_per_magnetic_atom": 0}]}, "structure": {"cell": {"a": 3.874, "b": 8.13, "c": 5.394}, "sites": [["Mn", "2a", 0, -0.0006, 0], ["Mn", "2a", 0, 0.3325, 0.4631], ["Mn", "2b", 0.5, 0.1778, 0.7403], ["Mn", "2b", 0.5, 0.4849, 0.2096], ["Al", "2a", 0, 0.342, 0.9415], ["Ge", "2b", 0.5, 0.159, 0.2376]], "relaxed_in": "r²SCAN", "starting_structure": "a guess, made by putting other elements into another crystal's structure, and relaxing or resizing it with learned potentials"}, "ground_state": {"method": "r²SCAN", "program": "dft", "energy_above_hull_meV_per_atom": 39}, "notes_on_the_results": {"notes": ["By their coarse meshes of k-points, the list's energies can be several meV off.", "Spins are opposed in all of the Mn2–Mn4 pairs at 2.68 Å and in all of the Mn1–Mn1 pairs at 2.70 Å.", "This is the lowest state found from 62 collinear starts. The list's distances and energies, per Mn, are from rougher runs with fewer k-points, on one structure from earlier in the search, far from the final one. With the two compared states relaxed and with the full k-points, this state lies 47 meV per Mn below parallel spins. The order that is lowest in the list ends 25 meV per Mn above this one. The list leaves out further states, from −17.4 up."]}}